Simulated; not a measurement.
{"material": "P6₃/mcm Sc₅Ge₃(0001) on P-3m1 SrZn₂P₂(0001)", "family": "metals on semiconductors and insulators", "design": {"substrate": "SrZn2P2", "film": "Sc5Ge3", "fit": 1}, "method": "One abrupt interface between two stoichiometric slabs in vacuum, at 0 K, with the film strained to the substrate. Indices are on the axes of each space group's standard setting. Each crystal was relaxed beforehand in r²SCAN+rVV10 in VASP. The learned potential PET-MAD ranked its faces and endings, and with D3 chose the arrangement, and but for magnetic metals and some other magnets set the film's thinning and inner displacements and each slab's far face, which DFT holds as they are. r²SCAN+rVV10 in our DFT code (PAW, 480 eV, dipole correction) relaxed up to 6 Å on each side of the interface, and the same atoms of each slab alone, for up to three pairs of endings. The values are those of the pair with the highest work of separation less the cost of its two cuts, which is the potential's less what the bare slabs gain in DFT. Band edges are those of the unstrained bulk crystals in HSE06, plus any spin–orbit shift from r²SCAN in VASP, lined up by the atoms' potentials in each slab's middle, and followed to the interface along any field there.", "check_against_measurements": {"summary": "The barriers were compared with published measurements on 249 pairs, whatever face was measured and with a pair's two barriers related by its measured gap, and were 0.45 eV off for electrons and 0.53 for holes (root mean square), with the largest misses on wide gaps. Their differences between two substrates under one metal beat predicting none, though for electrons only narrowly without the gaps of over 5 eV, but those between two metals on one substrate didn't: they were 0.44 eV off against 0.38, though 70% of those measured at 0.2 eV or more had the right sign. The works were compared with those of 62 pairs, mostly from liquid drops on ceramics or glass and then raised by 28% (the median by which the solid metals' calculated surface energies exceed their liquids' measured surface tensions), and were 0.76 J/m² too high on average, most of all on nitrides, SiC and diamond, and their differences were worse than predicting none (1.04 against 0.54 J/m²). The dipole is unchecked. Where two metals' barriers were calculated to differ by 0.65 eV or more, the measured difference was typically a third of that, so a ranking of metals is the calculation's, and may not hold in real contacts. The 25 electron barriers that were calculated at 0.6 eV or less, with 1.5 eV or more for holes, were 0.5 eV too low on average. About a fifth of the library was added after this comparison: most of its magnets, ordered alloys and semimetals, every crystal of over 24 atoms, and those with Pr, Nd or a noble gas. Eleven electron barriers with those metals, seven of them Cr's, were then 0.77 eV off, or 0.43 without Cr on BN, which was 2.2 eV too low. Three more were stopped unfinished.", "properties": {"electron barrier": {"bar": "missed, with an error in a change of substrate of 0.63 eV, against a bar of 0.40 and 1.31 for predicting no change", "least_change_taken_as_resolved": "0.65 eV"}, "hole barrier": {"bar": "missed, with an error in a change of substrate of 0.80 eV, against a bar of 0.40 and 1.71 for predicting no change", "least_change_taken_as_resolved": "0.8 eV"}}, "failed": {"a barrier's change between two metals on one substrate": "an error of 0.44 eV, against a bar of 0.40 and 0.38 for predicting no change", "work of separation": "an error in a change of 1.04 J/m², against a bar of 0.45 and 0.54 for predicting no change"}}, "known_limit": "Against measurements of liquid metals on crystals with a gap, this method's works of separation did worse than predicting no change. They are those of ideal, clean faces, and can be many times the measured ones, above all on diamond, SiC and nitrides.", "warnings": ["Nothing tests how far the two crystals would react in time, or whether this interface could be grown. Other faces, endings or oxygen contents can give very different values."], "caution": "Some of these results are doubtful; see the notes after them.", "substrate": {"formula": "SrZn2P2", "space_group": "P-3m1", "lattice_lengths_A": [4.068, 4.068, 7.079], "face": "(0001)", "cells_in_the_ending": 1, "outer_planes_before_relaxing": "Zn, P at 0.7 Å, Sr at 2.6 Å", "on_the_relaxed_bare_face": "each element's outermost atom lies at a depth of 0.0 Å for Zn, 0.3 Å for P and 2.4 Å for Sr", "hse06_gap_eV": 1.45, "r2scan_rvv10_gap_without_spin_orbit_coupling_eV": 1.05, "spin_orbit_coupling_included": true, "bare_ionisation_energy_eV": 5.01, "bare_electron_affinity_eV": 3.56}, "film": {"formula": "Sc5Ge3", "space_group": "P6_3/mcm", "lattice_lengths_A": [7.926, 7.926, 5.889], "face": "(0001)", "cells_in_the_ending": 1, "outer_planes_before_relaxing": "Sc₂, Sc₃Ge₃ at 1.5 Å, Sc₂ at 2.9 Å", "on_the_relaxed_bare_face": "each element's outermost atom lies at a depth of 0.0 Å for Sc and 1.2 Å for Ge", "note": "The lattice lengths are the unstrained crystal's, and the bare levels the strained film's.", "bare_work_function_eV": 2.39}, "fit": "1 cell of Sc₅Ge₃(0001) on 4 of SrZn₂P₂(0001), with [2-1-10] along [11-20], in 57.3 Å² and 112 atoms; the film is strained by +2.6% and +2.6% in the plane and −1.2% along its normal", "values": {"electron_barrier_eV": 0.64, "hole_barrier_eV": 0.8, "work_of_separation_J_per_m2": 2.1, "shortest_distance_across_A": 2.47, "interface_dipole_eV": -1.81}, "standard_errors": {}, "definitions": {"electron_barrier_eV": "The substrate's conduction edge less the Fermi level.", "hole_barrier_eV": "The Fermi level less the substrate's valence edge.", "work_of_separation_J_per_m2": "The energy to part the interface into two relaxed slabs, with the film still strained.", "shortest_distance_across_A": "The shortest distance between an atom of the substrate and one of the film.", "interface_dipole_eV": "How far joining raises the film's levels against the substrate's, from where a common vacuum level puts them."}, "search": ["the learned potential PET-MAD, with D3's dispersion, relaxed 32 placings of 3 pairs of endings, and has a work of separation of 2.19 J/m² for this one", "SrZn₂P₂ ends, before relaxing and in one cell of its face, in Zn, P at 0.7 Å, Sr at 2.6 Å", "Sc₅Ge₃ ends, before relaxing and in one cell of its face, in Sc₂, Sc₃Ge₃ at 1.5 Å, Sc₂ at 2.9 Å"], "other_endings": ["in the same DFT with Sc₅Ge₃ ending in Sc, Sc₃Ge₃ at 1.5 Å, Sc₂ at 2.9 Å (the cut goes through a plane of Sc₂, and leaves it partly filled, with Sc), which ranks 0.28 J/m² behind: electron barrier 0.49 eV, hole barrier 0.95 eV, dipole −1.24 eV and work of separation 1.81 J/m², with a bare work function of 2.82 eV for Sc₅Ge₃ and Ge–Zn nearest across (its joined cell's furthest atom, of Zn, moved 0.42 Å)", "in the same DFT with Sc₅Ge₃ ending in Sc₃Ge₃, Sc₂ at 1.5 Å, Sc₃Ge₃ at 2.9 Å, which ranks 0.75 J/m² behind: electron barrier 1.10 eV, hole barrier 0.35 eV, dipole −0.42 eV and work of separation 1.35 J/m², with a bare work function of 4.25 eV for Sc₅Ge₃ and Ge–Zn nearest across (its joined cell's furthest atom, of Ge, moved 0.33 Å)"], "bonding": "shortest distance across 2.47 Å (Ge–Zn, the film's atom first); contacts within 1.17 times their covalent radii and 0.7 Å of both atoms' shortest: Ge–Zn 5.2 per nm² at 2.47–2.69 Å, Sc–P 10.5 per nm² at 2.62–3.21 Å, Sc–Zn 22.7 per nm² at 2.63–3.32 Å", "structure": {"cell_A": [[8.136, 0.0, 0.0], [-4.068, 7.046, 0.0], [0.0, 0.0, 51.2]], "symbols": "Zn P Sr P Zn Zn P Sr P Zn Zn P Sr P Zn Zn P Sr P Zn Zn P Sr P Zn Zn P Sr P Zn Zn P Sr P Zn Zn P Sr P Zn Zn P Sr P Zn Zn P Sr P Zn Zn P Sr P Zn Zn P Sr P Zn Zn P Sr P Zn Zn P Sr P Zn Zn P Sr P Zn Zn P Sr P Zn Sc Sc Sc Ge Ge Ge Sc Sc Sc Sc Sc Ge Ge Ge Sc Sc Sc Sc Sc Ge Ge Ge Sc Sc Sc Sc Sc Ge Ge Ge Sc Sc", "substrate_atoms": 80, "positions_from_the_learned_potential_A": [[2.03, 1.18, 6.88], [-0.0, 2.35, 7.23], [8.13, 0.0, 9.29], [2.03, 1.17, 11.23], [-0.0, 2.35, 11.89], [2.03, 1.17, 13.73], [-0.0, 2.35, 14.4], [0.0, 0.0, 16.35], [2.03, 1.17, 18.3], [-0.0, 2.35, 18.97], [2.03, 1.17, 20.81], [-0.0, 2.35, 21.48], [0.0, 0.0, 23.43], [2.03, 1.17, 25.38], [-0.0, 2.35, 26.05], [2.03, 1.17, 27.89], [-0.01, 2.35, 28.55], [8.12, 0.02, 30.47], [2.0, 1.13, 32.42], [0.72, 2.78, 33.62], [-0.0, 4.7, 6.88], [-2.04, 5.87, 7.23], [6.1, 3.52, 9.29], [-0.0, 4.7, 11.23], [-2.03, 5.87, 11.89], [-0.0, 4.7, 13.73], [-2.03, 5.87, 14.4], [-2.03, 3.52, 16.35], [-0.0, 4.7, 18.3], [-2.03, 5.87, 18.97], [-0.0, 4.7, 20.81], [-2.03, 5.87, 21.48], [-2.03, 3.52, 23.43], [-0.0, 4.7, 25.38], [-2.03, 5.87, 26.05], [-0.0, 4.7, 27.89], [-2.02, 5.86, 28.57], [-2.0, 3.5, 30.52], [-0.29, 4.85, 32.9], [-2.69, 6.15, 33.54], [6.1, 1.18, 6.88], [4.06, 2.35, 7.23], [4.07, 0.0, 9.29], [6.1, 1.17, 11.23], [4.07, 2.35, 11.89], [6.1, 1.17, 13.73], [4.07, 2.35, 14.4], [4.07, 0.0, 16.35], [6.1, 1.17, 18.3], [4.07, 2.35, 18.97], [6.1, 1.17, 20.81], [4.07, 2.35, 21.48], [4.07, 0.0, 23.43], [6.1, 1.17, 25.38], [4.07, 2.35, 26.05], [6.1, 1.17, 27.89], [4.07, 2.34, 28.58], [0.02, 7.03, 30.54], [6.24, 1.03, 32.66], [3.22, 3.06, 33.45], [4.07, 4.7, 6.88], [2.03, 5.87, 7.23], [2.03, 3.52, 9.29], [4.07, 4.7, 11.23], [2.03, 5.87, 11.89], [4.07, 4.7, 13.73], [2.03, 5.87, 14.4], [2.03, 3.52, 16.35], [4.07, 4.7, 18.3], [2.03, 5.87, 18.97], [4.07, 4.7, 20.81], [2.03, 5.87, 21.48], [2.03, 3.52, 23.43], [4.07, 4.7, 25.38], [2.03, 5.87, 26.05], [4.07, 4.7, 27.89], [2.03, 5.87, 28.56], [1.99, 3.53, 30.44], [4.06, 4.74, 32.2], [4.09, 0.78, 33.72], [4.13, 0.7, 44.31], [-3.16, 5.89, 44.3], [0.91, 2.56, 44.31], [7.08, 0.7, 44.31], [3.5, 3.33, 44.32], [-0.56, 5.11, 44.32], [6.05, 3.05, 43.2], [1.98, 5.39, 43.2], [-0.03, 0.7, 41.55], [2.99, 2.45, 41.55], [-1.08, 6.0, 41.55], [5.14, 0.7, 41.57], [4.47, 5.01, 41.57], [0.4, 3.44, 41.57], [1.98, 5.4, 40.15], [6.05, 3.05, 40.15], [3.97, 0.69, 38.72], [-3.06, 6.04, 38.69], [0.98, 2.41, 38.72], [6.95, 0.69, 38.67], [3.57, 3.45, 38.68], [-0.49, 5.0, 38.69], [6.01, 3.08, 37.23], [2.02, 5.39, 37.17], [-0.07, 0.73, 35.9], [2.94, 2.37, 36.01], [-0.98, 5.94, 35.91], [5.16, 0.69, 35.97], [4.51, 5.07, 35.82], [0.35, 3.41, 35.99], [2.1, 5.68, 33.87], [5.95, 3.2, 34.1]], "relaxed_positions_A": [[2.03, 1.18, 6.88], [-0.0, 2.35, 7.23], [8.13, 0.0, 9.29], [2.03, 1.17, 11.23], [0.0, 2.35, 11.89], [2.03, 1.17, 13.73], [0.0, 2.35, 14.4], [0.0, 0.0, 16.35], [2.03, 1.17, 18.3], [0.0, 2.35, 18.97], [2.03, 1.17, 20.81], [0.0, 2.35, 21.48], [0.0, 0.0, 23.43], [2.03, 1.17, 25.38], [0.0, 2.35, 26.05], [2.03, 1.17, 27.89], [-0.01, 2.35, 28.54], [8.12, 0.03, 30.47], [2.0, 1.06, 32.55], [0.79, 2.81, 33.65], [-0.0, 4.7, 6.88], [-2.04, 5.87, 7.23], [6.1, 3.52, 9.29], [-0.0, 4.7, 11.23], [-2.03, 5.87, 11.89], [0.0, 4.7, 13.73], [-2.03, 5.87, 14.4], [-2.03, 3.52, 16.35], [0.0, 4.7, 18.3], [-2.03, 5.87, 18.97], [0.0, 4.7, 20.81], [-2.03, 5.87, 21.48], [-2.03, 3.52, 23.43], [0.0, 4.7, 25.38], [-2.03, 5.87, 26.05], [0.0, 4.7, 27.89], [-2.02, 5.87, 28.56], [-2.03, 3.5, 30.51], [-0.29, 4.79, 32.83], [-2.64, 6.0, 33.44], [6.1, 1.18, 6.88], [4.06, 2.35, 7.23], [4.07, 0.0, 9.29], [6.1, 1.17, 11.23], [4.07, 2.35, 11.89], [6.1, 1.17, 13.73], [4.07, 2.35, 14.4], [4.07, 0.0, 16.35], [6.1, 1.17, 18.3], [4.07, 2.35, 18.97], [6.1, 1.17, 20.81], [4.07, 2.35, 21.48], [4.07, 0.0, 23.43], [6.1, 1.17, 25.38], [4.07, 2.35, 26.05], [6.1, 1.17, 27.89], [4.06, 2.34, 28.58], [0.01, 7.04, 30.57], [6.26, 0.98, 32.68], [3.27, 3.07, 33.44], [4.07, 4.7, 6.88], [2.03, 5.87, 7.23], [2.03, 3.52, 9.29], [4.07, 4.7, 11.23], [2.03, 5.87, 11.89], [4.07, 4.7, 13.73], [2.03, 5.87, 14.4], [2.03, 3.52, 16.35], [4.07, 4.7, 18.3], [2.03, 5.87, 18.97], [4.07, 4.7, 20.81], [2.03, 5.87, 21.48], [2.03, 3.52, 23.43], [4.07, 4.7, 25.38], [2.03, 5.87, 26.05], [4.07, 4.7, 27.89], [2.03, 5.87, 28.56], [1.96, 3.51, 30.48], [4.02, 4.74, 32.14], [4.14, 0.84, 33.75], [4.17, 0.74, 44.32], [-3.12, 5.93, 44.31], [0.94, 2.6, 44.32], [7.11, 0.74, 44.32], [3.54, 3.37, 44.33], [-0.53, 5.15, 44.33], [6.08, 3.09, 43.21], [2.02, 5.43, 43.21], [0.01, 0.74, 41.56], [3.03, 2.49, 41.56], [-1.04, 6.04, 41.56], [5.18, 0.74, 41.58], [4.51, 5.05, 41.58], [0.44, 3.48, 41.58], [2.02, 5.44, 40.16], [6.09, 3.09, 40.16], [4.01, 0.73, 38.72], [-3.04, 6.09, 38.67], [1.01, 2.46, 38.7], [6.96, 0.74, 38.65], [3.6, 3.5, 38.71], [-0.45, 5.03, 38.68], [6.04, 3.14, 37.24], [2.08, 5.43, 37.18], [-0.08, 0.78, 35.77], [3.0, 2.47, 35.99], [-0.96, 5.97, 35.87], [5.2, 0.72, 36.0], [4.54, 5.08, 35.78], [0.38, 3.48, 35.99], [2.06, 5.64, 33.85], [6.03, 3.17, 34.09]], "largest_force_eV_per_A": 0.032}, "notes_on_the_results": {"warnings": ["The joined cell has rearranged, moving an atom of Zn in SrZn₂P₂ by 2.9 Å, and another search could end elsewhere.", "The crystals have begun to react or mix, and the values include that. These atoms have lost at least half of their shortest bonds to their own crystal, and are bonded to the other: 1 P of SrZn₂P₂ (from Zn to Sc)."]}, "run_times": ["structure search with the learned potential PET-MAD and D3 (112 atoms): 248 s on 16 vCPUs (AMD EPYC).", "r²SCAN+rVV10 potentials and edges of a bulk crystal in our DFT code (5 atoms): 5 s on 16 vCPUs (AMD EPYC).", "HSE06 band edges of a bulk crystal in our DFT code (5 atoms): 10 s on 16 vCPUs (Intel Xeon).", "r²SCAN+rVV10 relaxation of a slab in our DFT code, 7 runs (32 to 112 atoms): 33 to 308 s each on 16 vCPUs (Intel Xeon).", "r²SCAN+rVV10 single point of a slab in our DFT code, 3 runs (112 atoms): 232 to 271 s each on 60 vCPUs (Intel Xeon).", "r²SCAN+rVV10 single point of a slab in our DFT code, 4 runs (32 to 80 atoms): 54 to 305 s each on 16 vCPUs (AMD EPYC, Intel Xeon)."]}